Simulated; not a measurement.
{"series": "Adsorption of the hydrides of Si, P, S and Cl on amorphous SiO₂ with 2.1 OSiMe₃ and 2.1 OH per nm²", "what_changes": "the element", "about": "These values are gathered from the members' own records, and the series may have further members that aren't given here. A pair of members is compared in the methods that have both. The methods disagree on it if two put it in opposite orders, each by more than any stated margin, and it's otherwise too close to tell if one is within that margin. Signs are counted likewise. A percentage is null where the mean size is within the margin. Agreement between methods doesn't show that they're right.", "quantities": [{"quantity": "adsorption energy, in eV", "methods_and_checks": ["Plane-wave PAW DFT, with one adsorbate in a periodic slab's cell. A learned potential proposed the poses, r²SCAN+rVV10 relaxed the best, and the other functionals took its lowest structure, which they relaxed again on metals and left as it was elsewhere, so another form may be lower in them. Each value is for the lowest structure found in which the adsorbate stays whole, counted from the clean slab and the free adsorbate, and is negative for binding. A member that reacted in every start, or in effect in its lowest structure, is missing. Reactions weren't searched for and no barrier was calculated, so a member with no remark on a lower product may be only metastable too. Members can also differ in their cell, as each one's coverage shows, and unlike surfaces in their slab's thickness and in how fully they're ended."], "members": [{"member": "SiH4", "note": "0.7 per nm²; no bond to the surface, reaching below the outermost atoms; counted from a metastable form of the clean slab; its class is unchecked against measurements; its own record has a doubt", "r²SCAN+rVV10": -0.31, "rev-vdW-DF2": -0.27, "RPBE-D3": -0.25, "HSE06-D3": -0.39, "ωB97M-V": -0.39}, {"member": "PH3", "note": "0.7 per nm²; no bond to the surface, reaching below the outermost atoms; counted from a metastable form of the clean slab; its class is unchecked against measurements", "r²SCAN+rVV10": -0.27, "rev-vdW-DF2": -0.25, "RPBE-D3": -0.26, "HSE06-D3": -0.34, "ωB97M-V": -0.3}, {"member": "H2S", "note": "0.7 per nm²; hydrogen-bonded, reaching below the outermost atoms; counted from a metastable form of the clean slab; its class is unchecked against measurements", "r²SCAN+rVV10": -0.34, "rev-vdW-DF2": -0.33, "RPBE-D3": -0.36, "HSE06-D3": -0.39, "ωB97M-V": -0.34}, {"member": "HCl", "note": "0.7 per nm²; hydrogen-bonded, reaching below the outermost atoms; counted from a metastable form of the clean slab; its class is unchecked against measurements", "r²SCAN+rVV10": -0.41, "rev-vdW-DF2": -0.39, "RPBE-D3": -0.37, "HSE06-D3": -0.43, "ωB97M-V": -0.38}], "agreement": {"margin": 0.05, "all methods": {"on_each_member's_sign": {"agree": 4, "disagree": 0}, "on_each_pair's_order": {"agree": 1, "disagree": 0, "too_close_to_tell": 5}}, "rev-vdW-DF2 against r²SCAN+rVV10": {"on_each_member's_sign": {"agree": 4, "disagree": 0}, "on_each_pair's_order": {"agree": 4, "disagree": 0, "too_close_to_tell": 2}, "mean_difference": 0.0225, "mean_absolute_difference_as_percent_of_the_mean_size": 6.8, "mean_absolute_difference_in_changes_between_members_as_percent_of_their_mean_size": 20.0}, "RPBE-D3 against r²SCAN+rVV10": {"on_each_member's_sign": {"agree": 4, "disagree": 0}, "on_each_pair's_order": {"agree": 3, "disagree": 0, "too_close_to_tell": 3}, "mean_difference": 0.0225, "mean_absolute_difference_as_percent_of_the_mean_size": 9.8, "mean_absolute_difference_in_changes_between_members_as_percent_of_their_mean_size": 60.0}, "HSE06-D3 against r²SCAN+rVV10": {"on_each_member's_sign": {"agree": 4, "disagree": 0}, "on_each_pair's_order": {"agree": 1, "disagree": 0, "too_close_to_tell": 5}, "mean_difference": -0.055, "mean_absolute_difference_as_percent_of_the_mean_size": 16.5, "mean_absolute_difference_in_changes_between_members_as_percent_of_their_mean_size": 44.4}, "ωB97M-V against r²SCAN+rVV10": {"on_each_member's_sign": {"agree": 4, "disagree": 0}, "on_each_pair's_order": {"agree": 1, "disagree": 0, "too_close_to_tell": 5}, "mean_difference": -0.02, "mean_absolute_difference_as_percent_of_the_mean_size": 10.5, "mean_absolute_difference_in_changes_between_members_as_percent_of_their_mean_size": 80.0}}}]}